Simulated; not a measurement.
{"series": "Ordered monolayers: R = biphenyl-4-yl; bare Ir(111); 3.93 molecules per nm²", "what_changes": "the head", "about": "These values are gathered from the members' own records, and the series may have further members that aren't given here. A pair of members is compared in the methods that have both. The methods disagree on it if two put it in opposite orders, each by more than any stated margin, and it's otherwise too close to tell if one is within that margin. Signs are counted likewise. A percentage is null where the mean size is within the margin. Agreement between methods doesn't show that they're right.", "quantities": [{"quantity": "the energy of the equation, per molecule, in eV"}, {"quantity": "the change of work function, in eV", "methods_and_checks": ["Plane-wave PAW DFT in VASP 6.6.1, at 0 K with no vibrations. rev-vdW-DF2 relaxed the structures, and r²SCAN+rVV10, optB88-vdW and BEEF-vdW are single points on those. These calculations missed our marks against measured monolayers, as their changes of work function are off by 69 to 87%, mostly too negative, and their energies are unchecked. A second, harder search of 55 random layers found a packing over 0.1 eV lower for 3 of them, by up to 0.3 eV (16%). It moved their changes of work function, which depend strongly on the packing, by about 0.14 eV (12%) on average, and by up to 1.6 eV."], "members": [{"member": "R–COOH → RCOO* + ½ H₂", "rev-vdW-DF2": -2.23, "r²SCAN+rVV10": -2.24, "optB88-vdW": -2.18, "BEEF-vdW": -2.07}, {"member": "R–PO(OH)₂ → RPO₃H* + ½ H₂", "rev-vdW-DF2": -2.15, "r²SCAN+rVV10": -2.14, "optB88-vdW": -2.1, "BEEF-vdW": -1.98}, {"member": "R–SH → RS* + ½ H₂", "rev-vdW-DF2": -1.98, "r²SCAN+rVV10": -1.97, "optB88-vdW": -1.94, "BEEF-vdW": -1.82}], "agreement": {"margin": 0.3, "all methods": {"on_each_member's_sign": {"agree": 3, "disagree": 0}, "on_each_pair's_order": {"agree": 0, "disagree": 0, "too_close_to_tell": 3}}, "r²SCAN+rVV10 against rev-vdW-DF2": {"on_each_member's_sign": {"agree": 3, "disagree": 0}, "on_each_pair's_order": {"agree": 0, "disagree": 0, "too_close_to_tell": 3}, "mean_difference": 0.00333, "mean_absolute_difference_as_percent_of_the_mean_size": 0.5, "mean_absolute_difference_in_changes_between_members_as_percent_of_their_mean_size": null}, "optB88-vdW against rev-vdW-DF2": {"on_each_member's_sign": {"agree": 3, "disagree": 0}, "on_each_pair's_order": {"agree": 0, "disagree": 0, "too_close_to_tell": 3}, "mean_difference": 0.0467, "mean_absolute_difference_as_percent_of_the_mean_size": 2.2, "mean_absolute_difference_in_changes_between_members_as_percent_of_their_mean_size": null}, "BEEF-vdW against rev-vdW-DF2": {"on_each_member's_sign": {"agree": 3, "disagree": 0}, "on_each_pair's_order": {"agree": 0, "disagree": 0, "too_close_to_tell": 3}, "mean_difference": 0.163, "mean_absolute_difference_as_percent_of_the_mean_size": 7.7, "mean_absolute_difference_in_changes_between_members_as_percent_of_their_mean_size": null}}}]}